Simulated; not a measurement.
{"material": "P6₃/mmc Ti₂AlC(0001) on I4₁/amd YVO₄(110)", "family": "metals on semiconductors and insulators", "design": {"substrate": "YVO4", "film": "Ti2AlC", "fit": 1}, "method": "One abrupt interface between two stoichiometric slabs in vacuum, at 0 K, with the film strained to the substrate. Indices are on the axes of each space group's standard setting. Each crystal was relaxed beforehand in r²SCAN+rVV10 in VASP. The learned potential PET-MAD ranked its faces and endings, and with D3 chose the arrangement, and but for magnetic metals and some other magnets set the film's thinning and inner displacements and each slab's far face, which DFT holds as they are. r²SCAN+rVV10 in our DFT code (PAW, 480 eV, dipole correction) relaxed up to 6 Å on each side of the interface, and the same atoms of each slab alone, for up to three pairs of endings. The values are those of the pair with the highest work of separation less the cost of its two cuts, which is the potential's less what the bare slabs gain in DFT. Band edges are those of the unstrained bulk crystals in HSE06, plus any spin–orbit shift from r²SCAN in VASP, lined up by the atoms' potentials in each slab's middle, and followed to the interface along any field there.", "check_against_measurements": {"summary": "The barriers were compared with published measurements on 249 pairs, whatever face was measured and with a pair's two barriers related by its measured gap, and were 0.45 eV off for electrons and 0.53 for holes (root mean square), with the largest misses on wide gaps. Their differences between two substrates under one metal beat predicting none, though for electrons only narrowly without the gaps of over 5 eV, but those between two metals on one substrate didn't: they were 0.44 eV off against 0.38, though 70% of those measured at 0.2 eV or more had the right sign. The works were compared with those of 62 pairs, mostly from liquid drops on ceramics or glass and then raised by 28% (the median by which the solid metals' calculated surface energies exceed their liquids' measured surface tensions), and were 0.76 J/m² too high on average, most of all on nitrides, SiC and diamond, and their differences were worse than predicting none (1.04 against 0.54 J/m²). The dipole is unchecked. Where two metals' barriers were calculated to differ by 0.65 eV or more, the measured difference was typically a third of that, so a ranking of metals is the calculation's, and may not hold in real contacts. The 25 electron barriers that were calculated at 0.6 eV or less, with 1.5 eV or more for holes, were 0.5 eV too low on average. About a fifth of the library was added after this comparison: most of its magnets, ordered alloys and semimetals, every crystal of over 24 atoms, and those with Pr, Nd or a noble gas. Eleven electron barriers with those metals, seven of them Cr's, were then 0.77 eV off, or 0.43 without Cr on BN, which was 2.2 eV too low. Three more were stopped unfinished.", "properties": {"electron barrier": {"bar": "missed, with an error in a change of substrate of 0.63 eV, against a bar of 0.40 and 1.31 for predicting no change", "least_change_taken_as_resolved": "0.65 eV"}, "hole barrier": {"bar": "missed, with an error in a change of substrate of 0.80 eV, against a bar of 0.40 and 1.71 for predicting no change", "least_change_taken_as_resolved": "0.8 eV"}}, "failed": {"a barrier's change between two metals on one substrate": "an error of 0.44 eV, against a bar of 0.40 and 0.38 for predicting no change", "work of separation": "an error in a change of 1.04 J/m², against a bar of 0.45 and 0.54 for predicting no change"}}, "known_limit": "Against measurements of liquid metals on crystals with a gap, this method's works of separation did worse than predicting no change. They are those of ideal, clean faces, and can be many times the measured ones, above all on diamond, SiC and nitrides. Our DFT code often warns that a k-mesh, which is shifted off Γ, lacks the crystal's symmetry. For 107 bulk crystals with that warning, the HSE06 gaps were within 0.1 eV of VASP's. Its effect on the slabs is untested.", "warnings": ["Nothing tests how far the two crystals would react in time, or whether this interface could be grown. Other faces, endings or oxygen contents can give very different values."], "caution": "Some of these results are doubtful; see the notes after them.", "substrate": {"formula": "YVO4", "space_group": "I4_1/amd", "lattice_lengths_A": [7.104, 7.104, 6.284], "face": "(110)", "cells_in_the_ending": 1, "outer_planes_before_relaxing": "O₂, YV at 0.9 Å, O₂ at 1.9 Å, O₂ at 2.5 Å", "on_the_relaxed_bare_face": "each element's outermost atom lies at a depth of 0.0 Å for O, 0.9 Å for V and 1.1 Å for Y", "hse06_gap_eV": 4.45, "r2scan_rvv10_gap_without_spin_orbit_coupling_eV": 3.3, "spin_orbit_coupling_included": true, "bare_ionisation_energy_eV": 8.8, "bare_electron_affinity_eV": 4.35}, "film": {"formula": "Ti2AlC", "space_group": "P6_3/mmc", "lattice_lengths_A": [3.052, 3.052, 13.682], "face": "(0001)", "cells_in_the_ending": 1, "outer_planes_before_relaxing": "Ti, C at 1.1 Å, Ti at 2.3 Å", "on_the_relaxed_bare_face": "each element's outermost atom lies at a depth of 0.0 Å for Ti, 1.1 Å for C and 4.6 Å for Al", "note": "The lattice lengths are the unstrained crystal's, and the bare levels the strained film's.", "bare_work_function_eV": 4.8}, "fit": "4 cells of Ti₂AlC(0001) on 1 of YVO₄(110), with [2-1-10] along [1-1-1], in 31.6 Å² and 80 atoms; the film is strained by +2.9% and −5.0% in the plane and +0.8% along its normal", "values": {"electron_barrier_eV": 0.49, "hole_barrier_eV": 3.96, "work_of_separation_J_per_m2": 2.99, "shortest_distance_across_A": 2.04, "interface_dipole_eV": -0.05}, "standard_errors": {"electron_barrier_eV": 0.2, "hole_barrier_eV": 0.2, "interface_dipole_eV": 0.2}, "definitions": {"electron_barrier_eV": "The substrate's conduction edge less the Fermi level.", "hole_barrier_eV": "The Fermi level less the substrate's valence edge.", "work_of_separation_J_per_m2": "The energy to part the interface into two relaxed slabs, with the film still strained.", "shortest_distance_across_A": "The shortest distance between an atom of the substrate and one of the film.", "interface_dipole_eV": "How far joining raises the film's levels against the substrate's, from where a common vacuum level puts them.", "standard_errors": "Rough allowances for tied endings, a field in a slab, charge in r²SCAN's bands or a semimetal's gap on the k-mesh. They aren't statistical, and leave out the method's own error."}, "search": ["the learned potential PET-MAD, with D3's dispersion, relaxed 32 placings of 2 pairs of endings, and has a work of separation of 3.21 J/m² for this one", "YVO₄ ends, before relaxing and in one cell of its face, in O₂, YV at 0.9 Å, O₂ at 1.9 Å, O₂ at 2.5 Å", "Ti₂AlC ends, before relaxing and in one cell of its face, in Ti, C at 1.1 Å, Ti at 2.3 Å"], "other_endings": [], "bonding": "shortest distance across 2.04 Å (Ti–O, the film's atom first); contacts within 1.17 times their covalent radii and 0.7 Å of both atoms' shortest: Ti–O 19.0 per nm² at 2.04–2.22 Å", "structure": {"cell_A": [[5.925, 0.0, 0.0], [-2.593, 5.327, 0.0], [0.0, 0.0, 46.08]], "symbols": "O O Y V O O O O Y V O O O O Y V O O O O Y V O O O O Y V O O O O Y V O O O O Y V O O O O Y V O O Al Ti C Ti Al Ti C Ti Al Ti C Ti Al Ti C Ti Al Ti C Ti Al Ti C Ti Al Ti C Ti Al Ti C Ti", "substrate_atoms": 48, "positions_from_the_learned_potential_A": [[4.62, 1.21, 6.77], [-1.27, 4.11, 6.76], [2.96, 0.0, 7.86], [4.63, 2.66, 7.63], [3.19, 2.3, 8.58], [0.13, 3.03, 8.59], [1.38, 0.42, 9.35], [1.95, 4.91, 9.36], [1.67, 2.66, 10.21], [-0.0, 0.0, 10.27], [-0.2, 1.41, 11.19], [3.53, 3.91, 11.18], [0.57, 3.91, 11.84], [2.76, 1.41, 11.84], [-1.3, 2.66, 12.77], [2.96, 0.0, 12.77], [-1.0, 4.89, 13.7], [4.33, 0.44, 13.7], [3.03, 3.1, 14.35], [0.3, 2.23, 14.35], [-0.0, 0.0, 15.28], [1.67, 2.66, 15.28], [1.46, 4.08, 16.21], [1.87, 1.24, 16.21], [4.84, 1.24, 16.86], [-1.5, 4.08, 16.86], [2.96, 0.0, 17.79], [-1.3, 2.66, 17.79], [3.26, 2.23, 18.72], [0.07, 3.1, 18.72], [1.37, 0.44, 19.37], [1.96, 4.89, 19.37], [1.67, 2.66, 20.3], [0.0, 0.0, 20.3], [-0.21, 1.41, 21.26], [3.54, 3.92, 21.27], [0.58, 3.91, 21.9], [2.73, 1.43, 21.91], [-1.29, 2.66, 22.83], [2.95, 0.0, 22.79], [-0.93, 4.84, 23.81], [4.28, 0.49, 23.74], [3.05, 3.14, 24.47], [0.36, 2.12, 24.5], [3.28, 5.27, 25.07], [1.68, 2.63, 25.49], [1.58, 4.26, 26.51], [2.87, 1.68, 26.67], [2.88, 1.72, 39.32], [1.36, 0.82, 37.08], [1.5, 2.58, 35.91], [2.93, 1.69, 34.75], [1.41, 0.79, 32.49], [2.94, 1.7, 30.24], [1.48, 2.6, 29.1], [1.39, 0.88, 27.91], [-0.08, 1.72, 39.32], [4.33, 0.82, 37.08], [4.46, 2.58, 35.91], [-0.03, 1.69, 34.75], [4.37, 0.79, 32.49], [-0.05, 1.67, 30.21], [4.47, 2.56, 29.05], [4.26, 0.77, 27.87], [1.58, 4.39, 39.32], [0.07, 3.48, 37.08], [0.2, 5.25, 35.91], [1.63, 4.35, 34.75], [0.11, 3.45, 32.49], [1.64, 4.37, 30.24], [0.2, 5.25, 29.08], [0.11, 3.53, 27.9], [-1.38, 4.39, 39.32], [3.03, 3.48, 37.08], [3.17, 5.25, 35.91], [-1.33, 4.35, 34.75], [3.07, 3.45, 32.49], [-1.34, 4.34, 30.2], [3.16, 5.24, 29.07], [3.01, 3.42, 27.92]], "relaxed_positions_A": [[4.62, 1.21, 6.77], [-1.27, 4.11, 6.76], [2.96, 0.0, 7.86], [4.63, 2.66, 7.63], [3.19, 2.3, 8.58], [0.13, 3.03, 8.59], [1.38, 0.42, 9.35], [1.95, 4.91, 9.36], [1.67, 2.66, 10.21], [-0.0, 0.0, 10.27], [-0.2, 1.41, 11.19], [3.53, 3.91, 11.18], [0.57, 3.91, 11.84], [2.76, 1.41, 11.84], [-1.3, 2.66, 12.77], [2.96, 0.0, 12.77], [-1.0, 4.89, 13.7], [4.33, 0.44, 13.7], [3.03, 3.1, 14.35], [0.3, 2.23, 14.35], [0.0, 0.0, 15.28], [1.67, 2.66, 15.28], [1.46, 4.08, 16.21], [1.87, 1.24, 16.21], [4.84, 1.24, 16.86], [-1.5, 4.08, 16.86], [2.96, 0.0, 17.79], [-1.3, 2.66, 17.79], [3.26, 2.23, 18.72], [0.07, 3.1, 18.72], [1.37, 0.44, 19.37], [1.96, 4.89, 19.37], [1.67, 2.66, 20.3], [0.0, 0.0, 20.3], [-0.22, 1.41, 21.24], [3.55, 3.92, 21.26], [0.58, 3.9, 21.86], [2.72, 1.42, 21.86], [-1.31, 2.66, 22.89], [2.95, -0.0, 22.75], [-0.92, 4.85, 23.77], [4.29, 0.49, 23.69], [3.05, 3.13, 24.46], [0.4, 2.09, 24.47], [3.27, 5.21, 25.04], [1.65, 2.57, 25.56], [1.65, 4.28, 26.55], [2.9, 1.68, 26.69], [2.99, 1.69, 39.33], [1.48, 0.78, 37.08], [1.61, 2.55, 35.91], [3.04, 1.65, 34.76], [1.52, 0.75, 32.49], [3.01, 1.68, 30.25], [1.57, 2.59, 29.1], [1.46, 0.85, 27.9], [0.03, 1.69, 39.33], [4.44, 0.78, 37.08], [4.57, 2.55, 35.91], [0.08, 1.65, 34.76], [4.48, 0.75, 32.49], [0.02, 1.66, 30.21], [4.55, 2.56, 29.04], [4.31, 0.76, 27.85], [1.7, 4.35, 39.33], [0.18, 3.44, 37.08], [0.32, 5.21, 35.91], [1.75, 4.32, 34.76], [0.22, 3.41, 32.49], [1.71, 4.36, 30.24], [0.27, 5.24, 29.07], [0.18, 3.5, 27.88], [-1.27, 4.35, 39.33], [3.14, 3.44, 37.08], [3.28, 5.21, 35.91], [-1.22, 4.32, 34.76], [3.19, 3.41, 32.49], [-1.27, 4.33, 30.21], [3.22, 5.24, 29.06], [3.1, 3.44, 27.91]], "largest_force_eV_per_A": 0.043}, "notes_on_the_results": {"warnings": ["The Fermi level has reached r²SCAN's own conduction band, whose carriers hold it back, so the barriers are less sure. The edges are read just behind the relaxed atoms."]}, "run_times": ["structure search with the learned potential PET-MAD and D3 (80 atoms): 163 s on 16 vCPUs (AMD EPYC).", "r²SCAN+rVV10 potentials and edges of a bulk crystal in our DFT code (12 atoms): 9 s on 16 vCPUs (AMD EPYC).", "HSE06 band edges of a bulk crystal in our DFT code (12 atoms): 21 s on 16 vCPUs (Intel Xeon).", "r²SCAN+rVV10 relaxation of a slab in our DFT code, 3 runs (32 to 80 atoms): 64 to 417 s each on 16 vCPUs (Intel Xeon).", "r²SCAN+rVV10 single point of a slab in our DFT code, 3 runs (32 to 80 atoms): 20 to 118 s each on 16 vCPUs (Intel Xeon)."]}